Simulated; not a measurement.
{"property": "nucleation of a metal on a surface: a small cluster, flat against heaped", "metal": "Ta", "atoms": 4, "substrate": "monolayer MoS₂", "series": ["Ta clusters on monolayer MoS₂, by the number of atoms", "Clusters of 4 atoms on monolayer MoS₂, by the metal", "Clusters of 4 Ta atoms, by the substrate"], "slab": "It's one free-standing layer. Its cell has 48 atoms.", "method": "Plane-wave PAW DFT, with a dipole correction, a 2×2 k-mesh and 0.03 eV of Gaussian smearing, from which the energies are extrapolated to none. r²SCAN+rVV10 (cutoff 450 eV) chose the structures. PBEsol (420 eV) and rev-vdW-DF2 (420 eV) relaxed those again wherever they give a value, with no wider search. Each of these has its own lattice constant. HSE06+D3(BJ) (420 eV) gives single points on r²SCAN+rVV10's structures. In the DFT code each final energy had a search for lower electronic states with collinear spins, which doesn't try every magnetic order. There is no spin–orbit, zero-point or thermal term, and no vibrations were calculated. The free atom is in each method's lowest state, which needn't be the real atom's.", "search": "The learned potentials PET-MAD-S v1.6.0 and PET-OMat-S v1.0.0 (with D3) and a third one relaxed 450 random, grown and altered starts, and any that split or came within 4.3 Å of its periodic image was dropped. r²SCAN+rVV10 at 450 eV on a 1×1 k-mesh shifted off Γ began to relax 19 of their low structures, and went on with 4, of which 3 had the full settings. A potential also chose some of the relaxations' steps, but every structure here ends on DFT's own forces (at most 0.06 eV/Å, or 0.08 in the other relaxed methods).", "definitions": "A cluster is heaped if an atom sits on top of others, or stands over 1.2 Å above one and clearly further from the slab, so an upright one counts. Any other is called flat, and can be tilted, puckered or even three-dimensional. Either may be a saddle. One under which a bond of the slab has parted counts apart, as reacted. Reactions, alloying and defects weren't searched for. But for their difference, the energies are of the lower of flat and heaped, and a positive binding is a gain.", "known_errors": "This method missed our own marks against measurements. In r²SCAN+rVV10, dimers' binding on metals had a median error of 47% (0.09 eV; always guessing the measured median gives 34%), too strong in 6 of 14, with the right sign in 10 of 11 changes over 0.1 eV. Lone atoms' binding, nearly all on metals, had a median error of 26% (0.53 eV; always guessing the measured median gives 15%), too strong in 21 of 26, with the right sign in 48 of 62 changes over 0.1 eV. Whether the flat cluster of six is the lower gave the observed wetting in 50 of 59 pairs, and wrongly said 'wets' in 9 and 'does not wet' in 0, while guessing that metals alone are wetted gets 50. No nitride, silica or passivated face was among these. A search of twice the effort from another seed, on 25 random pairs of this sort, ended over 0.1 eV lower for 8 of 129 structures and as much higher for 1 (by at most 1.2 eV, or 11% of that one's binding against free atoms). It found 6 forms that the first hadn't, and missed 3. With a denser mesh (and a metal one layer thicker) or a wider sheet, the binding per atom of 12 clusters of four against free atoms moved by at most 0.09 eV (2%). Heaped less flat moved by at most 0.11 eV (10% of its mean size), but for one case whose new search missed the lowest heap, by 2.0 eV.", "doubts": ["Some of these results are doubtful; see the notes after them."], "energies_eV": {"heaped less flat, for the whole cluster (positive if flat is lower)": {"r²SCAN+rVV10": -1.41, "PBEsol": -1.24, "rev-vdW-DF2": -1.47, "HSE06+D3(BJ)": -1.44}, "binding per atom, against lone adatoms": {"r²SCAN+rVV10": 2.33, "PBEsol": 2.46, "rev-vdW-DF2": 2.38, "HSE06+D3(BJ)": 2.38}, "binding of the last atom, against a lone adatom": {"r²SCAN+rVV10": 3.22, "PBEsol": 3.36, "rev-vdW-DF2": 3.41}, "energy per atom over the bulk metal": {"r²SCAN+rVV10": 2.89, "PBEsol": 2.81, "rev-vdW-DF2": 2.74}, "binding per atom, against free atoms": {"r²SCAN+rVV10": 5.42, "PBEsol": 6.13, "rev-vdW-DF2": 5.51, "HSE06+D3(BJ)": 5.43}}, "agreement_on_the_sign": {"heaped less flat, for the whole cluster (positive if flat is lower)": "all 4 methods agree", "binding per atom, against lone adatoms": "all 4 methods agree"}, "reacted_over_the_lowest_intact_in_r²SCAN+rVV10_eV": -4.96, "structures_in_r²SCAN+rVV10": {"surface_cell_ang": [[12.69, 0.0], [6.34, 10.99]], "flat": {"shape": "planar", "raised_atoms": 0, "distances_between_neighbours_ang": [2.66, 2.67, 2.67, 2.95, 2.95], "each_atom's_nearest_in_the_slab_ang": ["S 2.34, S 2.38, S 2.61", "S 2.34, S 2.34, S 2.65", "S 2.23, S 2.37, S 2.37", "S 2.34, S 2.38, S 2.61"], "heights_over_the_clean_slab's_highest_atom_but_H_ang": [1.57, 1.58, 1.47, 1.58], "largest_move_of_a_slab_atom_but_H_ang": 0.24, "bader_charge_e": 3.38, "atoms'_Hirshfeld_moments_muB": [0.6, 0.1, 0.9, 0.6], "moment_of_the_cell_muB": 2.0, "highest_filled_and_lowest_empty_level_on_the_mesh_from_the_vacuum_eV": [-4.0, -3.74], "binding_within_the_cluster_lifted_off_and_frozen_eV": 11.96, "binding_of_that_frozen_cluster_to_the_slab_eV": 8.3, "distance_to_its_periodic_image_ang": 8.8, "atoms_from_its_middle_ang": ["Ta 0.60 1.19 0.02", "Ta -2.07 1.20 0.03", "Ta 2.21 -1.28 -0.08", "Ta -0.73 -1.11 0.03"], "nearest_slab_atoms_ang": ["S 0.81 -0.47 -1.61", "S -0.78 2.49 -1.41", "S -2.54 -0.57 -1.42", "S 2.36 -3.24 -1.40", "S 3.98 -0.43 -1.40", "S 2.37 2.29 -1.54", "S -0.80 -3.20 -1.54", "S -3.95 2.28 -1.51", "Mo 2.40 -1.38 -3.14", "Mo -2.35 1.35 -3.08", "Mo 0.75 1.41 -3.15", "Mo -0.85 -1.36 -3.15"]}, "heaped": {"shape": "three-dimensional", "raised_atoms": 1, "distances_between_neighbours_ang": [2.64, 2.64, 2.65, 2.74, 2.74, 2.74], "each_atom's_nearest_in_the_slab_ang": ["S 2.32, S 2.32, S 2.57", "S 2.32, S 2.32, S 2.58", "S 4.05", "S 2.32, S 2.32, S 2.57"], "heights_over_the_clean_slab's_highest_atom_but_H_ang": [1.55, 1.55, 3.67, 1.55], "largest_move_of_a_slab_atom_but_H_ang": 0.35, "bader_charge_e": 2.72, "atoms'_Hirshfeld_moments_muB": [0.2, 0.2, 0.8, 0.2], "moment_of_the_cell_muB": 2.0, "highest_filled_and_lowest_empty_level_on_the_mesh_from_the_vacuum_eV": [-3.89, -3.43], "binding_within_the_cluster_lifted_off_and_frozen_eV": 15.03, "binding_of_that_frozen_cluster_to_the_slab_eV": 6.64, "distance_to_its_periodic_image_ang": 9.9, "atoms_from_its_middle_ang": ["Ta 0.00 -1.58 -0.53", "Ta 1.37 0.79 -0.53", "Ta 0.00 0.00 1.59", "Ta -1.37 0.79 -0.53"], "nearest_slab_atoms_ang": ["S 1.83 -1.05 -1.86", "S -1.82 -1.05 -1.87", "S 0.00 2.11 -1.87", "S 0.00 -3.66 -2.05", "S -3.17 1.83 -2.05", "S 3.17 1.83 -2.05", "Mo 0.00 -1.82 -3.63", "Mo 1.57 0.91 -3.63", "Mo -1.57 0.91 -3.63"]}, "reacted": {"shape": "a line", "distances_between_neighbours_ang": [2.59, 2.74, 2.85], "each_atom's_nearest_in_the_slab_ang": ["S 2.36, S 2.43, S 2.52, Mo 2.66", "S 2.27, S 2.53", "S 2.28, S 2.38, S 2.53", "S 2.35, S 2.45, S 2.55, Mo 2.60"], "heights_over_the_clean_slab's_highest_atom_but_H_ang": [0.68, 0.33, 0.19, 0.52], "slab_bonds_parted": {"Mo–S": 9}, "largest_move_of_a_slab_atom_but_H_ang": 2.47, "bader_charge_e": 5.12, "atoms'_Hirshfeld_moments_muB": [0.0, 0.0, 0.0, 0.0], "moment_of_the_cell_muB": 0.0, "highest_filled_and_lowest_empty_level_on_the_mesh_from_the_vacuum_eV": [-5.35, -4.99], "distance_to_its_periodic_image_ang": 4.6, "atoms_from_its_middle_ang": ["Ta -0.88 1.15 0.25", "Ta -1.93 3.49 -0.10", "Ta 2.12 -3.54 -0.24", "Ta 0.69 -1.10 0.09"], "nearest_slab_atoms_ang": ["S -1.53 2.81 2.03", "S 1.55 -2.65 1.78", "S 0.83 0.55 1.76", "S 3.50 -5.40 -0.79", "S -2.91 0.03 -0.49", "S 0.42 -5.39 -0.50", "S -4.36 2.89 -0.48", "S -1.22 -2.69 -0.50", "Mo 1.89 -1.05 -2.22", "Mo 3.45 -3.64 -2.54", "Mo 0.15 1.92 -2.07", "Mo 0.26 -3.65 -2.20", "Mo -1.35 4.70 -2.47", "Mo -2.92 1.85 -2.14", "S 4.80 -2.73 -0.70", "S 0.12 5.41 -0.66", "S 3.31 -0.05 -0.54", "Mo -1.35 -0.90 -2.08", "S 1.75 2.78 -0.50"]}}, "states_in_HSE06+D3(BJ)": {"flat": {"moment_of_the_cell_muB": 2.0, "highest_filled_and_lowest_empty_level_on_the_mesh_from_the_vacuum_eV": [-4.02, -3.49]}, "heaped": {"moment_of_the_cell_muB": 2.0, "highest_filled_and_lowest_empty_level_on_the_mesh_from_the_vacuum_eV": [-3.93, -3.13]}, "clean slab": {"band_edges_from_the_vacuum_on_a_3x3_mesh_through_Gamma_eV": [-6.38, -4.23]}, "D3's_part_of_heaped_less_flat_which_can_jump_with_coordination_eV": 0.39}, "lone_adatom": {"binding_against_the_free_atom_eV": {"r²SCAN+rVV10": 3.08, "PBEsol": 3.67, "rev-vdW-DF2": 3.13, "HSE06+D3(BJ)": 3.05}, "in_r²SCAN+rVV10": {"each_atom's_nearest_in_the_slab_ang": ["S 2.22, S 2.22, S 2.23"], "heights_over_the_clean_slab's_highest_atom_but_H_ang": [1.04], "largest_move_of_a_slab_atom_but_H_ang": 0.34, "bader_charge_e": 1.39, "atoms'_Hirshfeld_moments_muB": [0.8], "moment_of_the_cell_muB": 1.0, "highest_filled_and_lowest_empty_level_on_the_mesh_from_the_vacuum_eV": [-4.86, -4.25]}}, "free_atom's_unpaired_electrons": {"r²SCAN+rVV10": 3.0, "PBEsol": 3.0, "rev-vdW-DF2": 3.0, "HSE06+D3(BJ)": 3.0}, "bulk_metal_cohesive_energy_eV": {"r²SCAN+rVV10": 8.31, "PBEsol": 8.93, "rev-vdW-DF2": 8.26}, "clean_slab_in_r²SCAN+rVV10": {"band_edges_from_the_vacuum_on_a_3x3_mesh_through_Gamma_eV": [-6.16, -4.39]}, "other_runs": "Those of the lone adatom, the clean slab and the other references are in this pair's record of two atoms, and each smaller cluster's in its own.", "notes_on_the_results": {"doubts": ["With 2 Ta, a flat structure that was about 1.0 eV lower on the rough settings didn't keep that form as it was relaxed further. So the flat one that is left lies high, and the energies that would rest on it are left out.", "With 1, 2, 3 and 4 Ta a reacted structure lies lower in r²SCAN+rVV10, so the intact ones that the energies use are only metastable."]}, "run_times": ["relaxations with a learned potential, and not DFT, 5 runs (52 atoms): 1 to 13 s each on one shared H100.", "search for a cluster's structures on the learned potential PET-MAD-S v1.6.0 (52 atoms): 200 s on 8 vCPUs (AMD EPYC).", "search for a cluster's structures on the learned potential PET-OMat-S v1.0.0 (52 atoms): 210 s on 8 vCPUs (AMD EPYC).", "r²SCAN+rVV10 points of a first look at a cluster, in the DFT code, 15 runs (52 atoms): 135 to 522 s each on 8 vCPUs (AMD EPYC, AMD EPYC 9755, Intel Xeon).", "r²SCAN+rVV10 points of a first look at a cluster (first steps chosen on PET-MAD-S v1.6.0, corrected to them), in the DFT code, 2 runs (52 atoms): 216 to 375 s each on 8 vCPUs (AMD EPYC).", "r²SCAN+rVV10 points of a first look at a cluster (first steps chosen on PET-OMat-S v1.0.0, corrected to them), in the DFT code, 2 runs (52 atoms): 187 to 213 s each on 8 vCPUs (AMD EPYC).", "r²SCAN+rVV10 points that relax a cluster (first steps chosen on PET-OMat-S v1.0.0, corrected to them), in the DFT code (52 atoms): 367 s on 8 vCPUs (Intel Xeon).", "r²SCAN+rVV10 points that relax a cluster (first steps chosen on PET-MAD-S v1.6.0, corrected to them), in the DFT code (52 atoms): 387 s on 8 vCPUs (Intel Xeon).", "r²SCAN+rVV10 points that relax a cluster, in the DFT code, 2 runs (52 atoms): 109 to 149 s each on 8 vCPUs (AMD EPYC, Intel Xeon).", "r²SCAN+rVV10 points that relax a cluster, with the search for lower states (first steps chosen on PET-OMat-S v1.0.0, corrected to them), in the DFT code (52 atoms): 319 s on 16 vCPUs (AMD EPYC).", "r²SCAN+rVV10 points that relax a cluster, with the search for lower states, in the DFT code, 2 runs (52 atoms): 236 to 497 s each on 16 vCPUs (AMD EPYC, Intel Xeon).", "PBEsol points that relax a cluster, with the search for lower states (first steps chosen on PET-OMat-S v1.0.0, corrected to them), in the DFT code (52 atoms): 342 s on 16 vCPUs (Intel Xeon).", "rev-vdW-DF2 points that relax a cluster, with the search for lower states (first steps chosen on PET-OMat-S v1.0.0, corrected to them), in the DFT code (52 atoms): 249 s on 16 vCPUs (Intel Xeon 6975P-C).", "HSE06+D3(BJ) single point of a cluster on its slab, with the search for lower states, in the DFT code, 2 runs (52 atoms): 1,071 to 2,414 s each on 32 vCPUs (AMD EPYC 9755, Intel Xeon).", "r²SCAN+rVV10 single points of a cluster lifted off its slab, with the search for lower states, in the DFT code, 2 runs (4 atoms): 312 to 768 s each on 8 vCPUs (AMD EPYC 9755, Intel Xeon).", "PBEsol points that relax a cluster, with the search for lower states, in the DFT code (52 atoms): 364 s on 16 vCPUs (Intel Xeon).", "rev-vdW-DF2 points that relax a cluster, with the search for lower states, in the DFT code (52 atoms): 354 s on 16 vCPUs (AMD EPYC 9755)."]}